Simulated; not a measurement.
{"formula": "La2Ru3RhGe4", "space_group": "P-4m2", "property": "Bader charges", "method": {"name": "r²SCAN, with Bader's analysis of the density", "program": "our DFT code", "known_error": "In our tests on over 100 crystals, our DFT code's and VASP's mean charges of an element differed by 0.01 e in the median, and by about 0.3 e at most, in perchlorates, where our DFT code's match a calculation with all the electrons."}, "notes": ["Sites are numbered by element in the order of the structure's list, and are given only where an element's atoms differ by 0.05 e or more.", "A Bader charge is not an oxidation state: in a salt it's usually smaller, and in an alloy it also counts how the atoms share the space.", "Our own script averages the atoms' charges, and gives any maximum of the density on a bond between two like atoms of a non-metal or metalloid to those atoms.", "Electrons between the atoms, as in an electride, count as an atom's unless the density has a maximum there."], "structure": {"cell": {"a": 4.278, "c": 10.272}, "sites": [["La", "2g", 0, 0.5, 0.2453], ["Ru", "1a", 0, 0, 0], ["Ru", "1b", 0.5, 0.5, 0], ["Ru", "1c", 0.5, 0.5, 0.5], ["Rh", "1d", 0, 0, 0.5], ["Ge", "2g", 0, 0.5, 0.6167], ["Ge", "2g", 0, 0.5, 0.887]], "relaxed_in": "r²SCAN", "starting_structure": "a guess, made by putting other elements into another crystal's structure, and relaxing or resizing it with learned potentials"}, "values": {"mean_charges_e": {"La": 1.6, "Ru": -0.58, "Rh": -0.69, "Ge": -0.19}, "charges_of_unlike_sites_e": {"Ru1": -0.6, "Ru2": -0.6, "Ru3": -0.54}, "mean_basin_volumes_Å3": {"La": 21.2, "Ru": 18.9, "Rh": 19.2, "Ge": 17.4}}, "ground_state": {"method": "r²SCAN", "program": "our DFT code", "energy_above_hull_meV_per_atom": 0, "magnetic_order": "none"}, "run_times": {"this_property": ["Our DFT code, r²SCAN single point with Bader charges (10 atoms, 486 k-points): 58 s on 4 vCPUs (AMD EPYC)."]}}